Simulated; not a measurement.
{"material": "Fd-3m Lu₂Ti₂O₇(110) on Fm-3m Li₂S(110)", "family": "junctions of semiconductors and insulators", "design": {"substrate": "Li2S", "film": "Lu2Ti2O7", "fit": 1}, "method": "One abrupt interface between two stoichiometric slabs in vacuum, at 0 K, with the film strained to the substrate. Indices are on the axes of each space group's standard setting. Each crystal was relaxed beforehand in r²SCAN+rVV10 in VASP. The learned potential PET-MAD ranked its faces and endings, and with D3 chose the arrangement, and but for magnetic metals and some other magnets set the film's thinning and inner displacements and each slab's far face, which DFT holds as they are. r²SCAN+rVV10 in our DFT code (PAW, 480 eV, dipole correction) relaxed up to 6 Å on each side of the interface, and the same atoms of each slab alone, for up to three pairs of endings. The values are those of the pair with the highest work of separation less the cost of its two cuts, which is the potential's less what the bare slabs gain in DFT. Band edges are those of the unstrained bulk crystals in HSE06, plus any spin–orbit shift from r²SCAN in VASP, lined up by the atoms' potentials in each slab's middle, and followed to the interface along any field there.", "check_against_measurements": {"summary": "The valence offsets were compared with published measurements on 103 pairs, whatever face was measured, and the conduction offsets on 40, many of them derived from measured gaps. They were 0.91 and 0.93 eV off (root mean square). Half of the valence offsets were within 0.38 eV, but 19 missed by over 1 eV, and the worst by 3.9 eV. Sorted afterwards, those with a face that is said to be made neutral by a partly filled plane, or with a warning of a field, did no better than predicting no change, and those with a gap of over 6 eV were about 1.2 eV off. The work and the dipole are unchecked. About a fifth of the library was added after this comparison: most of its magnets, ordered alloys and semimetals, every crystal of over 24 atoms, and those with Pr, Nd or a noble gas.", "properties": {"valence offset": {"bar": "missed, with a mean error in a change of 0.92 eV, against a bar of 0.35 and 1.76 for predicting no change", "least_change_taken_as_resolved": "0.95 eV"}, "conduction offset": {"bar": "missed, with a mean error in a change of 0.70 eV, against a bar of 0.35 and 1.42 for predicting no change", "least_change_taken_as_resolved": "0.95 eV"}}}, "known_limit": "Where our DFT code holds a lanthanide's 4f shell in the core, it uses pslibrary's PAW files with an added f projector. That projector was set by agreement with VASP, so a repeat in VASP isn't wholly independent. Our DFT code often warns that a k-mesh, which is shifted off Γ, lacks the crystal's symmetry. For 107 bulk crystals with that warning, the HSE06 gaps were within 0.1 eV of VASP's. Its effect on the slabs is untested.", "warnings": ["The 4f electrons of Lu are held in the core, as for a trivalent atom, by pslibrary's PAW files with an added f projector that was set by agreement with VASP.", "Nothing tests how far the two crystals would react in time, or whether this interface could be grown. Other faces, endings or oxygen contents can give very different values."], "caution": "Some of these results are doubtful; see the notes after them.", "substrate": {"formula": "Li2S", "space_group": "Fm-3m", "lattice_lengths_A": [5.66, 5.66, 5.66], "face": "(110)", "cells_in_the_ending": 1, "outer_planes_before_relaxing": "Li₂S, Li₂S at 2.0 Å", "on_the_relaxed_bare_face": "each element's outermost atom lies at a depth of 0.0 Å for S and 0.1 Å for Li", "hse06_gap_eV": 4.32, "r2scan_rvv10_gap_without_spin_orbit_coupling_eV": 3.8, "spin_orbit_coupling_included": false, "bare_ionisation_energy_eV": 6.12, "bare_electron_affinity_eV": 1.8}, "film": {"formula": "Lu2Ti2O7", "space_group": "Fd-3m", "lattice_lengths_A": [9.937, 9.937, 9.937], "face": "(110)", "cells_in_the_ending": 1, "outer_planes_before_relaxing": "LuTiO₂, O₂ at 0.6 Å, Lu₂Ti₂O₆ at 2.0 Å (the cut goes through a plane of Lu₂Ti₂O₄, and leaves it partly filled, with LuTiO₂)", "on_the_relaxed_bare_face": "each element's outermost atom lies at a depth of 0.0 Å for O, 0.3 Å for Ti and 0.3 Å for Lu", "note": "The lattice lengths are the unstrained crystal's, and the bare levels the strained film's.", "hse06_gap_eV": 4.27, "r2scan_rvv10_gap_without_spin_orbit_coupling_eV": 3.05, "spin_orbit_coupling_included": true, "bare_ionisation_energy_eV": 7.09, "bare_electron_affinity_eV": 2.82}, "fit": "1 cell of Lu₂Ti₂O₇(110) on 3 of Li₂S(110), with [1-10] along [1-1-2], in 68.0 Å² and 213 atoms; the film is strained by −1.4% and −1.4% in the plane and +1.3% along its normal", "values": {"valence_offset_eV": -1.67, "conduction_offset_eV": -1.72, "work_of_separation_J_per_m2": 0.71, "shortest_distance_across_A": 1.87, "interface_dipole_eV": -0.7, "alignment": "staggered (type II), with the lower conduction edge in Lu₂Ti₂O₇ and the higher valence edge in Li₂S"}, "standard_errors": {}, "definitions": {"valence_offset_eV": "The film's valence edge less the substrate's.", "conduction_offset_eV": "The film's conduction edge less the substrate's.", "work_of_separation_J_per_m2": "The energy to part the interface into two relaxed slabs, with the film still strained.", "shortest_distance_across_A": "The shortest distance between an atom of the substrate and one of the film.", "interface_dipole_eV": "How far joining raises the film's levels against the substrate's, from where a common vacuum level puts them."}, "search": ["the learned potential PET-MAD, with D3's dispersion, relaxed 32 placings, and has a work of separation of 0.87 J/m² for this one", "Li₂S ends, before relaxing and in one cell of its face, in Li₂S, Li₂S at 2.0 Å", "Lu₂Ti₂O₇ ends, before relaxing and in one cell of its face, in LuTiO₂, O₂ at 0.6 Å, Lu₂Ti₂O₆ at 2.0 Å (the cut goes through a plane of Lu₂Ti₂O₄, and leaves it partly filled, with LuTiO₂)"], "other_endings": [], "bonding": "shortest distance across 1.87 Å (O–Li, the film's atom first); contacts within 1.17 times their covalent radii and 0.7 Å of both atoms' shortest: O–Li 7.4 per nm² at 1.87–1.99 Å, Lu–S 2.9 per nm² at 2.56–2.77 Å", "structure": {"cell_A": [[4.002, 5.66, 0.0], [-8.004, 5.66, 0.0], [0.0, 0.0, 53.76]], "symbols": "Li Li S Li Li S Li Li S Li Li S Li Li S Li Li S Li Li S Li Li S Li Li S Li Li S Li Li S Li Li S Li Li S Li Li S Li Li S Li Li S Li Li S Li Li S Li Li S Li Li S Li Li S Li Li S Li Li S Li Li S Li Li S Li Li S Li Li S O O Lu Ti O O Lu Lu Ti Ti O O O O O O O O O O Lu Lu Ti Ti O O O O Lu Lu Ti Ti O O O O O O O O O O Lu Lu Ti Ti O O O O Lu Lu Ti Ti O O O O O O O O O O Lu Lu Ti Ti O O O O Lu Lu Ti Ti O O O O O O O O O O Lu Lu Ti Ti O O O O Lu Lu Ti Ti O O O O O O O O O O Lu Lu Ti Ti O O O O Lu Lu Ti Ti O O O O O O O O Lu Ti O O", "substrate_atoms": 81, "positions_from_the_learned_potential_A": [[-2.0, 6.92, 7.18], [-6.0, 4.39, 7.17], [-4.0, 5.66, 7.11], [-4.0, 9.92, 9.08], [-4.0, 7.06, 9.08], [-2.0, 8.49, 9.04], [-2.0, 7.07, 11.07], [-6.0, 4.25, 11.07], [0.0, 5.66, 11.09], [-4.0, 4.24, 13.06], [-4.0, 7.07, 13.06], [-2.0, 8.49, 13.06], [-2.0, 7.07, 15.06], [-2.0, 9.9, 15.06], [-4.0, 5.66, 15.06], [-4.0, 9.9, 17.06], [-0.0, 7.07, 17.06], [-2.0, 8.49, 17.06], [-2.02, 7.08, 19.04], [-2.03, 9.91, 19.04], [-4.01, 5.65, 19.01], [-4.03, 9.88, 20.96], [-3.95, 7.02, 21.07], [-2.09, 8.49, 20.98], [-0.56, 6.24, 24.85], [-2.28, 9.97, 22.88], [-4.15, 5.39, 22.78], [-6.0, 6.92, 7.18], [2.0, 4.39, 7.17], [-8.0, 5.66, 7.11], [0.0, 4.26, 9.08], [0.0, 1.4, 9.08], [-6.0, 8.49, 9.04], [-6.0, 7.07, 11.07], [2.0, 4.25, 11.07], [-4.0, 5.66, 11.09], [-4.0, 9.9, 13.06], [0.0, 1.41, 13.06], [2.0, 2.83, 13.06], [-6.0, 7.07, 15.06], [2.0, 4.24, 15.06], [0.0, 0.0, 15.06], [-0.0, 4.24, 17.06], [-4.0, 7.07, 17.06], [2.0, 2.83, 17.06], [-5.98, 7.08, 19.1], [2.01, 4.25, 19.06], [-0.0, 0.03, 19.08], [0.12, 4.18, 21.0], [0.05, 1.46, 21.18], [-5.92, 8.47, 21.13], [-5.72, 7.11, 23.34], [2.17, 4.32, 23.13], [-0.05, 0.3, 23.33], [2.0, 6.92, 7.18], [-2.0, 4.39, 7.17], [0.0, 5.66, 7.11], [-4.0, 4.26, 9.08], [0.0, 7.06, 9.08], [-2.0, 2.83, 9.04], [2.0, 7.07, 11.07], [-2.0, 4.25, 11.07], [-8.0, 5.66, 11.09], [-0.0, 4.24, 13.06], [-0.0, 7.07, 13.06], [-2.0, 2.83, 13.06], [2.0, 7.07, 15.06], [-2.0, 4.24, 15.06], [0.0, 5.66, 15.06], [-4.0, 4.24, 17.06], [-0.0, 1.41, 17.06], [-2.0, 2.83, 17.06], [-2.01, 1.42, 19.09], [-1.99, 4.26, 19.05], [0.01, 5.66, 19.03], [-4.09, 4.09, 20.89], [-0.12, 7.05, 21.12], [-1.99, 2.85, 21.04], [1.93, 7.08, 22.96], [-1.94, 4.75, 22.57], [0.2, 5.52, 22.89], [1.45, 7.26, 46.65], [-0.72, 4.2, 46.65], [1.54, 4.91, 46.33], [-0.84, 2.34, 46.35], [1.18, 2.59, 46.17], [-0.4, 0.35, 46.17], [-1.53, 4.95, 44.66], [0.47, 7.77, 44.66], [-5.73, 7.82, 44.73], [-3.63, 10.78, 44.73], [0.64, 5.54, 44.6], [-3.49, 4.21, 44.7], [-5.94, 5.94, 44.85], [-4.71, 9.32, 45.24], [-1.22, 2.61, 44.62], [-1.72, 7.2, 44.81], [1.32, 2.74, 43.29], [-4.38, 7.29, 43.32], [-2.69, 9.68, 43.32], [3.5, 5.82, 43.29], [-4.63, 5.02, 43.16], [1.31, 5.06, 42.67], [-0.57, 2.14, 42.79], [-2.51, 7.76, 43.23], [-2.36, 1.68, 42.53], [-0.73, 8.22, 42.61], [-2.35, 5.93, 42.6], [-0.73, 3.99, 42.53], [-3.49, 10.5, 41.15], [-5.42, 7.77, 41.14], [0.37, 7.85, 41.11], [-1.64, 5.02, 41.11], [-5.5, 5.63, 41.19], [2.45, 4.25, 41.08], [0.09, 5.92, 41.08], [-3.22, 4.01, 41.09], [-3.21, 8.26, 41.15], [0.16, 1.62, 41.17], [-0.73, 8.28, 39.62], [1.58, 7.34, 39.63], [-0.74, 4.05, 39.63], [-2.42, 5.91, 39.63], [1.42, 4.98, 39.34], [-4.58, 4.98, 39.34], [-2.58, 7.81, 39.34], [-0.57, 2.15, 39.34], [-4.42, 7.34, 39.05], [1.27, 2.62, 39.05], [3.58, 5.91, 39.05], [-2.74, 9.71, 39.05], [-1.58, 4.98, 37.56], [0.43, 7.81, 37.56], [-5.58, 7.81, 37.56], [-3.58, 10.64, 37.56], [0.44, 5.67, 37.56], [-3.59, 4.28, 37.56], [-5.93, 5.93, 37.56], [2.76, 4.03, 37.56], [-1.23, 2.59, 37.56], [-1.92, 7.36, 37.56], [1.27, 2.62, 36.07], [-4.42, 7.34, 36.07], [-2.74, 9.71, 36.07], [3.58, 5.91, 36.07], [-4.58, 4.98, 35.78], [1.42, 4.98, 35.78], [-0.58, 2.15, 35.78], [-2.58, 7.81, 35.78], [1.58, 7.34, 35.49], [-0.73, 8.28, 35.5], [-2.42, 5.91, 35.49], [-0.74, 4.05, 35.5], [-3.58, 10.64, 34.0], [-5.58, 7.81, 34.0], [0.42, 7.81, 34.0], [-1.58, 4.98, 34.0], [-5.56, 5.67, 34.0], [2.41, 4.28, 34.0], [0.08, 5.93, 34.0], [-3.24, 4.03, 34.01], [-3.23, 8.25, 34.0], [0.08, 1.7, 34.0], [-0.73, 8.28, 32.51], [1.58, 7.34, 32.51], [-0.74, 4.05, 32.51], [-2.42, 5.91, 32.51], [1.42, 4.98, 32.22], [-4.58, 4.98, 32.22], [-2.58, 7.81, 32.22], [-0.57, 2.15, 32.23], [-4.42, 7.34, 31.94], [1.27, 2.62, 31.94], [3.58, 5.91, 31.93], [-2.74, 9.71, 31.94], [-1.52, 4.86, 30.44], [0.54, 7.78, 30.51], [-5.61, 7.84, 30.48], [-3.63, 10.67, 30.48], [0.49, 5.64, 30.39], [-3.61, 4.27, 30.43], [-5.92, 5.94, 30.46], [2.75, 4.04, 30.42], [-1.23, 2.6, 30.42], [-1.84, 7.24, 30.37], [1.31, 2.6, 28.92], [-4.39, 7.32, 28.98], [-2.72, 9.55, 29.19], [-0.29, 0.33, 29.02], [-4.82, 5.04, 28.8], [1.55, 4.96, 28.53], [-0.45, 2.07, 28.38], [-2.6, 7.81, 28.76], [1.66, 7.22, 28.25], [-0.68, 8.4, 28.24], [-2.58, 5.74, 28.29], [-0.66, 4.04, 28.33], [-3.63, 10.91, 26.04], [-5.47, 7.84, 26.95], [0.36, 7.71, 26.94], [-1.61, 4.99, 26.99], [-5.48, 5.54, 26.77], [2.65, 4.32, 26.83], [0.07, 5.85, 26.67], [-2.61, 3.55, 26.35], [-3.16, 8.21, 26.9], [0.28, 1.68, 26.7], [-0.63, 8.03, 25.36], [-2.4, 5.95, 25.44], [-4.32, 4.55, 25.21], [-2.86, 7.83, 25.2], [-4.66, 7.72, 24.85], [-2.45, 9.59, 24.7]], "relaxed_positions_A": [[-2.0, 6.92, 7.18], [-6.0, 4.39, 7.17], [-4.0, 5.66, 7.11], [-4.0, 9.92, 9.08], [-4.0, 7.06, 9.08], [-2.0, 8.49, 9.04], [-2.0, 7.07, 11.07], [-6.0, 4.25, 11.07], [0.0, 5.66, 11.09], [-4.0, 4.24, 13.06], [-4.0, 7.07, 13.06], [-2.0, 8.49, 13.06], [-2.0, 7.07, 15.06], [-2.0, 9.9, 15.06], [-4.0, 5.66, 15.06], [-4.0, 9.9, 17.06], [0.0, 7.07, 17.06], [-2.0, 8.49, 17.06], [-2.02, 7.08, 19.05], [-2.02, 9.91, 19.04], [-4.01, 5.64, 19.03], [-4.02, 9.8, 20.89], [-3.95, 7.0, 21.08], [-2.09, 8.48, 21.02], [-0.55, 6.24, 24.88], [-2.31, 10.01, 22.92], [-4.14, 5.4, 22.85], [-6.0, 6.92, 7.18], [2.0, 4.39, 7.17], [-8.0, 5.66, 7.11], [0.0, 4.26, 9.08], [0.0, 1.4, 9.08], [-6.0, 8.49, 9.04], [-6.0, 7.07, 11.07], [2.0, 4.25, 11.07], [-4.0, 5.66, 11.09], [-4.0, 9.9, 13.06], [0.0, 1.41, 13.06], [2.0, 2.83, 13.06], [-6.0, 7.07, 15.06], [2.0, 4.24, 15.06], [0.0, 0.0, 15.06], [0.0, 4.24, 17.06], [-4.0, 7.07, 17.06], [2.0, 2.83, 17.06], [-5.98, 7.08, 19.1], [2.0, 4.26, 19.05], [-0.0, 0.03, 19.1], [0.12, 4.18, 21.01], [0.05, 1.44, 21.23], [-5.92, 8.46, 21.17], [-5.72, 7.15, 23.37], [2.18, 4.36, 23.11], [-0.06, 0.36, 23.46], [2.0, 6.92, 7.18], [-2.0, 4.39, 7.17], [0.0, 5.66, 7.11], [-4.0, 4.26, 9.08], [0.0, 7.06, 9.08], [-2.0, 2.83, 9.04], [2.0, 7.07, 11.07], [-2.0, 4.25, 11.07], [-8.0, 5.66, 11.09], [0.0, 4.24, 13.06], [0.0, 7.07, 13.06], [-2.0, 2.83, 13.06], [2.0, 7.07, 15.06], [-2.0, 4.24, 15.06], [0.0, 5.66, 15.06], [-4.0, 4.24, 17.06], [0.0, 1.41, 17.06], [-2.0, 2.83, 17.06], [-2.01, 1.43, 19.1], [-1.99, 4.26, 19.05], [0.0, 5.66, 19.05], [-4.09, 4.09, 20.92], [-0.11, 7.05, 21.12], [-1.98, 2.86, 21.06], [1.92, 7.13, 23.0], [-1.94, 4.75, 22.57], [0.2, 5.55, 22.91], [1.44, 7.26, 46.64], [-0.73, 4.2, 46.64], [1.53, 4.91, 46.32], [-0.84, 2.34, 46.33], [1.17, 2.59, 46.16], [-0.41, 0.35, 46.16], [-1.54, 4.95, 44.65], [0.46, 7.78, 44.65], [-5.73, 7.82, 44.72], [-3.64, 10.78, 44.72], [0.63, 5.54, 44.58], [-3.5, 4.21, 44.69], [-5.94, 5.95, 44.83], [-4.72, 9.32, 45.23], [-1.23, 2.61, 44.6], [-1.72, 7.2, 44.79], [1.32, 2.75, 43.27], [-4.39, 7.3, 43.31], [-2.69, 9.68, 43.31], [3.49, 5.82, 43.27], [-4.64, 5.02, 43.15], [1.3, 5.06, 42.66], [-0.58, 2.15, 42.77], [-2.52, 7.76, 43.21], [-2.37, 1.68, 42.52], [-0.74, 8.23, 42.59], [-2.36, 5.93, 42.59], [-0.74, 3.99, 42.51], [-3.49, 10.51, 41.14], [-5.43, 7.77, 41.13], [0.36, 7.86, 41.09], [-1.65, 5.02, 41.09], [-5.51, 5.63, 41.17], [2.45, 4.25, 41.07], [0.09, 5.92, 41.07], [-3.22, 4.02, 41.08], [-3.22, 8.26, 41.14], [0.16, 1.62, 41.16], [-0.74, 8.28, 39.61], [1.57, 7.34, 39.61], [-0.74, 4.05, 39.61], [-2.43, 5.91, 39.61], [1.42, 4.98, 39.32], [-4.59, 4.98, 39.32], [-2.58, 7.81, 39.32], [-0.58, 2.15, 39.33], [-4.43, 7.34, 39.04], [1.27, 2.62, 39.04], [3.58, 5.91, 39.04], [-2.74, 9.71, 39.04], [-1.59, 4.98, 37.55], [0.42, 7.81, 37.55], [-5.59, 7.81, 37.54], [-3.59, 10.64, 37.55], [0.43, 5.68, 37.55], [-3.6, 4.29, 37.55], [-5.93, 5.94, 37.54], [2.76, 4.03, 37.55], [-1.23, 2.6, 37.55], [-1.93, 7.36, 37.55], [1.27, 2.62, 36.05], [-4.43, 7.34, 36.06], [-2.74, 9.71, 36.05], [3.58, 5.91, 36.06], [-4.59, 4.98, 35.77], [1.41, 4.98, 35.77], [-0.58, 2.15, 35.77], [-2.58, 7.81, 35.77], [1.57, 7.34, 35.48], [-0.74, 8.28, 35.48], [-2.43, 5.91, 35.48], [-0.74, 4.05, 35.48], [-3.59, 10.64, 33.99], [-5.58, 7.81, 33.99], [0.42, 7.81, 33.99], [-1.59, 4.98, 33.99], [-5.57, 5.68, 33.99], [2.4, 4.29, 33.99], [0.07, 5.94, 33.99], [-3.25, 4.03, 33.99], [-3.24, 8.25, 33.99], [0.07, 1.7, 33.99], [-0.74, 8.28, 32.5], [1.57, 7.34, 32.5], [-0.74, 4.05, 32.5], [-2.43, 5.91, 32.5], [1.42, 4.98, 32.21], [-4.59, 4.98, 32.21], [-2.58, 7.81, 32.21], [-0.58, 2.15, 32.21], [-4.43, 7.34, 31.92], [1.27, 2.62, 31.93], [3.58, 5.91, 31.92], [-2.74, 9.71, 31.93], [-1.52, 4.86, 30.42], [0.54, 7.78, 30.49], [-5.63, 7.84, 30.46], [-3.64, 10.67, 30.45], [0.49, 5.65, 30.41], [-3.61, 4.27, 30.45], [-5.91, 5.93, 30.47], [2.73, 4.05, 30.42], [-1.25, 2.61, 30.43], [-1.83, 7.23, 30.38], [1.31, 2.62, 28.92], [-4.4, 7.32, 28.98], [-2.71, 9.56, 29.18], [-0.3, 0.35, 29.04], [-4.8, 5.03, 28.82], [1.55, 4.97, 28.55], [-0.46, 2.08, 28.37], [-2.59, 7.81, 28.77], [1.66, 7.21, 28.29], [-0.67, 8.4, 28.3], [-2.58, 5.73, 28.34], [-0.66, 4.04, 28.37], [-3.61, 10.89, 26.08], [-5.45, 7.84, 26.98], [0.36, 7.7, 26.97], [-1.62, 4.99, 27.02], [-5.46, 5.54, 26.82], [2.69, 4.3, 26.92], [0.06, 5.85, 26.73], [-2.62, 3.54, 26.39], [-3.15, 8.19, 26.94], [0.31, 1.66, 26.74], [-0.64, 8.03, 25.42], [-2.42, 5.94, 25.5], [-4.34, 4.53, 25.25], [-2.87, 7.83, 25.22], [-4.67, 7.75, 24.91], [-2.44, 9.6, 24.76]], "largest_force_eV_per_A": 0.023}, "notes_on_the_results": {"warnings": ["Lu₂Ti₂O₇'s bare levels, and so the dipole, are those of its partly filled plane, and may be far from a real surface's. So may the line-up, where the crystals hardly bond.", "The joined cell has rearranged, moving an atom of Li in Li₂S by 2.5 Å, and another search could end elsewhere.", "The crystals have begun to react or mix, and the values include that. These atoms have lost at least half of their shortest bonds to their own crystal, and are bonded to the other: 1 Li of Li₂S (from S to O)."]}, "run_times": ["structure search with the learned potential PET-MAD and D3 (213 atoms): 986 s on 16 vCPUs (AMD EPYC).", "r²SCAN+rVV10 potentials and edges of a bulk crystal in our DFT code (3 atoms): 6 s on 16 vCPUs (AMD EPYC).", "HSE06 band edges of a bulk crystal in our DFT code (3 atoms): 5 s on 16 vCPUs (AMD EPYC).", "r²SCAN+rVV10 potentials and edges of a bulk crystal in our DFT code (22 atoms): 30 s on 16 vCPUs (AMD EPYC).", "HSE06 band edges of a bulk crystal in our DFT code (22 atoms): 35 s on 60 vCPUs (AMD EPYC).", "r²SCAN+rVV10 relaxation of a slab in our DFT code, 2 runs (132 to 213 atoms): 645 to 2,116 s each on 16 vCPUs (AMD EPYC).", "r²SCAN+rVV10 single point of a slab in our DFT code, 2 runs (132 to 213 atoms): 332 to 905 s each on 16 vCPUs (AMD EPYC, Intel Xeon).", "r²SCAN+rVV10 relaxation of a slab in our DFT code (81 atoms): 29 s on 16 vCPUs (AMD EPYC).", "r²SCAN+rVV10 single point of a slab in our DFT code (81 atoms): 29 s on 16 vCPUs (Intel Xeon)."]}